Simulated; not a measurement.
{"formula": "Ba4SnAt4", "space_group": "C2/m", "property": "Bader charges", "method": {"name": "r²SCAN+rVV10, with Bader's analysis of the density", "program": "our DFT code", "known_error": "In our tests on over 100 crystals, our DFT code's and VASP's mean charges of an element differed by 0.01 e in the median, and by about 0.3 e at most, in perchlorates, where our DFT code's match a calculation with all the electrons."}, "notes": ["A Bader charge is not an oxidation state: in a salt it's usually smaller, and in an alloy it also counts how the atoms share the space.", "Our own script averages the atoms' charges, and gives any maximum of the density on a bond between two like atoms of a non-metal or metalloid to those atoms.", "The values leave out spin–orbit coupling.", "The remaining notes are on the crystal's structure and ground state.", "Nearly all the compounds of At from which the hull is built are copies of like elements' compounds, so a missing competing phase is likelier than usual.", "Spin–orbit coupling, left out unless a result names it, is strong in At. In our r²SCAN tests it raised four astatides' formation energies by 0.2 eV per At atom, lowered KAtF₄'s by as much, and narrowed the astatides' gaps by up to 0.9 eV."], "caution": "The crystal's structure or ground state is in some doubt; see the notes after the results.", "values": {"mean_charges_e": {"Ba": 1.32, "Sn": -2.15, "At": -0.79}, "mean_basin_volumes_Å3": {"Ba": 32.0, "Sn": 63.6, "At": 63.7}}, "structure": {"cell": {"a": 16.653, "b": 5.122, "c": 12.107, "beta": 118.59}, "sites": [["Ba", "4i", 0.1826, 0, 0.287], ["Ba", "4i", 0.4097, 0, 0.0938], ["Sn", "2a", 0, 0, 0], ["At", "4i", 0.195, 0, 0.7885], ["At", "4i", 0.3984, 0, 0.5817]], "relaxed_in": "r²SCAN+rVV10", "starting_structure": "a guess, made by putting other elements into another crystal's structure, with its cell estimated from like compounds, by learned potentials and a fit to DFT's volumes"}, "ground_state": {"method": "r²SCAN+rVV10", "program": "our DFT code", "energy_above_hull_meV_per_atom": 11, "magnetic_order": "none"}, "notes_on_the_results": {"notes": ["The remaining notes are on the crystal's structure and ground state.", "In r²SCAN+rVV10, a gap as narrow as this crystal's is often half the real one, or less."]}, "run_times": {"this_property": ["Our DFT code, r²SCAN+rVV10 single point with Bader charges (9 atoms, 108 k-points): 29 s on 16 vCPUs (Intel Xeon)."]}}